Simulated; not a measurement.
{"formula": "Rh6Pt", "space_group": "C2/m", "property": "electric field gradients and quadrupole couplings", "method": {"name": "r²SCAN", "program": "dft", "known_error": "These runs use's own PAW data, which differ from the ground state's."}, "notes": ["The gradients are for atoms at rest. Vzz is the tensor's principal value of largest size. A site's number counts its element's sites in the structure's order.", "Spin–orbit coupling is left out, which can move the gradients at and beside Pt. In our tests it moved some heavy elements' by next to nothing, and Bi's in Bi₂Se₃ by over half.", "We haven't compared a gradient at Pt with measurement, so the known error doesn't cover it."], "caution": "Some of these results are doubtful; see the notes after them.", "values": {"sites": {"Rh1": {"Vzz_1e21_V_per_m2": -0.32, "asymmetry": 0.3}, "Rh2": {"Vzz_1e21_V_per_m2": 0.76, "asymmetry": 0.77}, "Rh3": {"Vzz_1e21_V_per_m2": -0.38, "asymmetry": 0.78}, "Pt": {"Vzz_1e21_V_per_m2": -0.46, "asymmetry": 0.43, "Vzz_axis": "at 50° to its shortest bond (to Rh)"}}}, "structure": {"cell": {"a": 8.545, "b": 3.818, "c": 6.043, "beta": 98.12}, "sites": [["Rh", "4i", 0.1429, 0, 0.4315], ["Rh", "4i", 0.2851, 0, 0.8532], ["Rh", "4i", 0.427, 0, 0.288], ["Pt", "2a", 0, 0, 0]], "relaxed_in": "r²SCAN", "starting_structure": "a guess, made by putting other elements into another crystal's structure, and relaxing or resizing it with learned potentials"}, "ground_state": {"method": "r²SCAN", "program": "dft", "energy_above_hull_meV_per_atom": 0, "magnetic_order": "none"}, "notes_on_the_results": {"notes": ["At Pt, a coarser mesh of k-points changes the gradient by 9%.", "By Löwdin's projections in the DFT code, Pt's d orbitals hold 8.83 electrons, and dxy + dx²−y² − (dxz + dyz)/2 − dz² is −0.01, with z along the axis of Vzz. These counts move charge from anions to cations, so they compare only between sites with like neighbours, and to about 0.03 electron. A positive imbalance makes Vzz more positive, but uneven p orbitals, which aren't counted, often outweigh it.", "The gradient at Pt is what is left of large parts that cancel.", "At Rh1, Rh2 and Rh3, a coarser mesh of k-points may change the gradient by up to a quarter, or by 0.04 × 10²¹ V/m² where it is small."]}, "run_times": {"this_property": ["r²SCAN single point with electric field gradients (7 atoms, 4,224 k-points): 69 s on 16 vCPUs (Intel Xeon).", "r²SCAN single point with electric field gradients on a coarser k-mesh as a check (7 atoms, 1,944 k-points): 2.3 min on 4 vCPUs (Intel Xeon).", "r²SCAN single point (7 atoms, 960 k-points): 13 s on 16 vCPUs (AMD EPYC).", "Together these used 31 vCPU-minutes."]}}